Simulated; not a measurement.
{"subject": "Diffusion of C along the Σ5 (310)[001] symmetric tilt boundary of Ir (fcc)", "series": ["Solutes and the host's own atoms diffusing along the Σ5 (310)[001] symmetric tilt boundary of Ir (fcc), in which the moving element changes", "Diffusion of C along grain boundaries of Ir (fcc), in which the boundary changes", "Diffusion of C along the Σ5 (310)[001] symmetric tilt boundary of metals, in which the host changes"], "method": "Plane-wave PAW r²SCAN, at a cutoff of 570 eV, with no spin–orbit coupling, zero-point energy, tunnelling or entropy. The periodic cell has 176 sites and one defect, 9.8 Å from its images. Its size is fixed, as are the atoms at its second boundary, 13.8 Å away. The perfect crystal's cell has 108 sites, and meshes that are about as dense. A learned potential proposed the defect's forms and the hops between them, some of several atoms at once, within about 4.5 Å of the boundary. An optimiser of ours then relaxed on r²SCAN's forces the forms that might be lowest, and the forms and saddles of the lowest routes, aiming at 0.03 eV/Å, on 4 k-points and with a Gaussian smearing of 0.25 eV. Those runs had no spin. Hops in which atoms pass from site to site in a ring round the cell were left out. Each relaxed hop was traced from end to end, in steps that move no atom by more than about 1 Å, so a short one may have no points but its ends and its top. No frequencies were calculated. Each energy is a single point on 23 k-points, with a search for lower electronic states, extrapolated from a smearing of 0.15 eV. There the program solves a few k-points and interpolates to the rest, and the search's trials take a coarser mesh. The other methods are such single points on r²SCAN's deciding structures, on 23 k-points, scaled to their own volume of Ir: PBEsol (390 eV, lengths × 0.9959) and RPBE (390 eV, lengths × 1.011). Lengths, charges and moments are r²SCAN's. A route is a chain of hops that carries C on without end, at least partly along the named direction, and its migration barrier is its highest point over that defect's lowest form. Each activation energy counts from the lowest state in its own cell, so where the boundary binds the mover it can have a higher one than the crystal and still carry more. An activation energy adds the cost of forming that defect from the lowest state of C in the same cell, with the host's atoms taken from or given to the perfect crystal. C was made to travel only as an interstitial.", "known_errors": "In random cases without a gap, a second search, twice as hard and on another potential, changed the easiest direction's value by 0.03 eV on average (2% of the mean value), and by over 0.1 eV in 4 of 32, and the other direction's by 0.02 eV on average (1% of the mean value), and by over 0.1 eV in 3 of 32. In tests, mostly of metals' grain boundaries, a new search in a cell of about twice the area changed the easiest direction's value by 0.15 eV on average (8% of the mean value), and by over 0.1 eV in 7 of 12, and the other direction's by 0.13 eV on average (6% of the mean value), and by over 0.1 eV in 3 of 11. One ordered boundary or interface at 0 K isn't a real one, which is more disordered and has many routes.", "lab_check": "This sort missed its lab check, of activation energies in metals. Differences between guests in one metal were off by 0.41 eV, or 148% of their measured size. Differences between metals' self-diffusion were off by 0.50 eV, or 54% of their measured size. Most guests' measurements are of the triple product, which includes segregation, and were compared with the route's top over the guest in the perfect crystal. The median of three of our higher-energy boundaries stood for a polycrystal. Each was taken in its easiest direction, though a real polycrystal needs the harder ones too.", "clean_boundary": {"method": "r²SCAN", "crystal": "fcc", "sigma": 5, "disorientation_deg": 36.87, "energy_J_m2": 1.66, "excess_volume_A": 0.41, "work_of_separation_J_m2": 5.01, "roomiest_hole_radius_A": 2.13, "roomiest_hole_radius_in_the_bulk_A": 1.92, "repeat_in_coincidence_cells": 1, "found_by": "A search of 1,660 trials on interatomic potentials, ranked by the learned PET-MAD, varied the grains' slide, the boundary's number of atoms and its repeat, at the crystal's composition. r²SCAN relaxed the lowest candidates, and this is the lowest of those that ended soundly, or the simplest that ties with it."}, "in_the_perfect_crystal": [{"defect": "C on a site", "searched": {"PET-MAD": {"starts": 5, "forms": 1}, "r²SCAN": {"forms": 1}}, "forms": [{"form": "A", "C": {"neighbours_A": {"Ir": [1.99, 1.99, 1.99, 1.99, 2.05]}, "next_atom_beyond_those_A": 3.32, "Voronoi_volume_A3": 11.3, "from_the_nearest_Ir_site_A": 1.87, "Bader_charge_e": -0.59}, "over_the_lowest_form_eV": {"r²SCAN": 0.0}}], "lowest_form_over_the_lowest_state_of_C_here_eV": {"r²SCAN": 0.56, "PBEsol": 0.84, "RPBE": 0.58}}, {"defect": "C as an interstitial", "searched": {"PET-MAD": {"starts": 23, "forms": 2, "paths": 8}, "r²SCAN": {"forms": 2, "paths": 1}}, "forms": [{"form": "A", "C": {"neighbours_A": {"Ir": [2.03, 2.03, 2.03, 2.03, 2.03, 2.03]}, "next_atom_beyond_those_A": 3.37, "Voronoi_volume_A3": 8.4, "Bader_charge_e": -0.67}, "over_the_lowest_form_eV": {"r²SCAN": 0.0}}, {"form": "B", "C": {"neighbours_A": {"Ir": [1.9, 1.9, 1.9, 1.9]}, "next_atom_beyond_those_A": 3.2, "Voronoi_volume_A3": 10.2, "Bader_charge_e": -0.52}, "over_the_lowest_form_eV": {"r²SCAN": 0.63}}], "lowest_form_over_the_lowest_state_of_C_here_eV": {"r²SCAN": 0.0, "PBEsol": 0.0, "RPBE": 0.0}, "main_hops": [{"hop": 1, "between_forms": ["A", "B"], "atoms_that_move_A": [["C", 1.66]], "C_at_the_top": {"neighbours_A": {"Ir": [1.85, 1.85, 1.85]}, "next_atom_beyond_those_A": 2.44, "Voronoi_volume_A3": 9.5, "Bader_charge_e": -0.49}, "top_over_its_two_ends_eV": {"r²SCAN": [1.55, 0.92]}, "top_over_the_lowest_form_eV": {"r²SCAN": 1.55}}], "lowest_route_in_any_direction": {"hops_in_a_repeat": 2, "repeat_A": 2.72, "highest_hop": 1, "migration_barrier_eV": {"r²SCAN": 1.55, "PBEsol": 1.73, "RPBE": 1.49}}}], "at_the_boundary": [{"defect": "C on a site", "searched": {"PET-MAD": {"starts": 23, "forms": 12}, "r²SCAN": {"forms": 3}}, "forms": [{"form": "A", "C": {"height_A": 0.52, "neighbours_A": {"Ir": [1.95, 1.95, 1.98, 2.03]}, "next_atom_beyond_those_A": 3.11, "Voronoi_volume_A3": 13.4, "from_the_nearest_Ir_site_A": 1.88, "Bader_charge_e": -0.5}, "over_the_lowest_form_eV": {"r²SCAN": 0.0}}], "lowest_form_over_the_lowest_state_of_C_here_eV": {"r²SCAN": 1.11, "PBEsol": 1.36, "RPBE": 1.04}}, {"defect": "C as an interstitial", "searched": {"PET-MAD": {"starts": 69, "forms": 22, "paths": 326}, "r²SCAN": {"forms": 4, "paths": 6, "further_tops_looked_at": 9}}, "forms": [{"form": "A", "C": {"height_A": 0.5, "neighbours_A": {"Ir": [2.02, 2.02, 2.02, 2.03, 2.05]}, "next_atom_beyond_those_A": 3.12, "Voronoi_volume_A3": 10.5, "Bader_charge_e": -0.59}, "over_the_lowest_form_eV": {"r²SCAN": 0.0}}, {"form": "B", "C": {"height_A": 0.3, "neighbours_A": {"Ir": [1.94, 1.98, 1.99, 2.01]}, "next_atom_beyond_those_A": 2.8, "Voronoi_volume_A3": 10.6, "Bader_charge_e": -0.51}, "over_the_lowest_form_eV": {"r²SCAN": 0.41}}, {"form": "C", "C": {"height_A": 0.11, "neighbours_A": {"Ir": [1.92, 1.95, 1.97, 2.0]}, "next_atom_beyond_those_A": 2.88, "Voronoi_volume_A3": 11.1, "Bader_charge_e": -0.51}, "over_the_lowest_form_eV": {"r²SCAN": 0.53}}, {"form": "D", "C": {"height_A": 0.7, "neighbours_A": {"Ir": [1.92, 1.98, 1.98, 2.0]}, "next_atom_beyond_those_A": 2.62, "Voronoi_volume_A3": 10.6, "Bader_charge_e": -0.52}, "over_the_lowest_form_eV": {"r²SCAN": 0.68}}], "lowest_form_over_the_lowest_state_of_C_here_eV": {"r²SCAN": 0.0, "PBEsol": 0.0, "RPBE": 0.0}, "main_hops": [{"hop": 1, "between_forms": ["A", "B"], "atoms_that_move_A": [["C", 1.13]], "C_at_the_top": {"height_A": 0.08, "neighbours_A": {"Ir": [1.93, 1.93, 1.98]}, "next_atom_beyond_those_A": 2.37, "Voronoi_volume_A3": 10.6, "Bader_charge_e": -0.54}, "top_over_its_two_ends_eV": {"r²SCAN": [0.61, 0.2]}, "top_over_the_lowest_form_eV": {"r²SCAN": 0.61}}, {"hop": 2, "between_forms": ["B", "C"], "atoms_that_move_A": [["C", 0.95]], "C_at_the_top": {"height_A": 0.2, "neighbours_A": {"Ir": [1.9, 1.94, 1.94]}, "next_atom_beyond_those_A": 2.35, "Voronoi_volume_A3": 11.1, "Bader_charge_e": -0.52}, "top_over_its_two_ends_eV": {"r²SCAN": [0.29, 0.17]}, "top_over_the_lowest_form_eV": {"r²SCAN": 0.7}}, {"hop": 3, "between_forms": ["D", "B"], "atoms_that_move_A": [["C", 1.11]], "C_at_the_top": {"height_A": 0.2, "neighbours_A": {"Ir": [1.9, 1.94, 1.94]}, "next_atom_beyond_those_A": 2.35, "Voronoi_volume_A3": 11.1, "Bader_charge_e": -0.52}, "top_over_its_two_ends_eV": {"r²SCAN": [0.02, 0.29]}, "top_over_the_lowest_form_eV": {"r²SCAN": 0.7}}, {"hop": 4, "between_forms": ["B", "C"], "atoms_that_move_A": [["C", 2.16]], "C_at_the_top": {"height_A": 0.14, "neighbours_A": {"Ir": [1.91, 1.92, 2.12, 2.13, 2.14]}, "next_atom_beyond_those_A": 2.78, "Voronoi_volume_A3": 10.1, "Bader_charge_e": -0.6}, "top_over_its_two_ends_eV": {"r²SCAN": [0.33, 0.22]}, "top_over_the_lowest_form_eV": {"r²SCAN": 0.75}}, {"hop": 5, "between_forms": ["A", "D"], "atoms_that_move_A": [["C", 1.59]], "C_at_the_top": {"height_A": 0.62, "neighbours_A": {"Ir": [1.87, 1.89, 1.95]}, "next_atom_beyond_those_A": 2.44, "Voronoi_volume_A3": 11.1, "Bader_charge_e": -0.49}, "top_over_its_two_ends_eV": {"r²SCAN": [1.03, 0.35]}, "top_over_the_lowest_form_eV": {"r²SCAN": 1.03}}], "lowest_route_along_[001]": {"hops_in_a_repeat": 4, "repeat_A": {"[001]": 3.85, "[1-30]": 0.0}, "highest_hop": 4, "migration_barrier_eV": {"r²SCAN": 0.75, "PBEsol": 0.77, "RPBE": 0.7}}, "lowest_route_along_[1-30]": {"hops_in_a_repeat": 6, "repeat_A": {"[001]": 0.0, "[1-30]": 6.08}, "highest_hop": 5, "migration_barrier_eV": {"r²SCAN": 1.03, "PBEsol": 1.08, "RPBE": 0.96}}}], "result": {"in the perfect crystal": {"carried_in_r²SCAN_by": "C as an interstitial", "activation_energy_eV": {"r²SCAN": 1.55, "PBEsol": 1.73, "RPBE": 1.49}}, "along [001]": {"carried_in_r²SCAN_by": "C as an interstitial", "activation_energy_eV": {"r²SCAN": 0.75, "PBEsol": 0.77, "RPBE": 0.7}}, "along [1-30]": {"carried_in_r²SCAN_by": "C as an interstitial", "activation_energy_eV": {"r²SCAN": 1.03, "PBEsol": 1.08, "RPBE": 0.96}}, "segregation_energy_eV_negative_if_bound": {"r²SCAN": -1.92, "PBEsol": -1.85, "RPBE": -1.7}, "easiest_top_over_the_lowest_state_in_the_perfect_crystal_eV": {"r²SCAN": -1.17, "PBEsol": -1.08, "RPBE": -0.99}, "easiest_direction_less_the_perfect_crystal_eV": {"r²SCAN": -0.8, "PBEsol": -0.97, "RPBE": -0.79}, "agreement": "The methods agree on the sign. In r²SCAN, PBEsol and RPBE the activation energy is lower along the boundary. They span 0.18 eV, or 19% of the largest.", "with_the_segregation_energy_counted": {"about": "That difference plus the segregation energy is the change in the activation energy of the flux of C, while it's dilute and in equilibrium with the perfect crystal. A strongly bound one soon fills its sites, and then gains less.", "easiest_direction_less_the_perfect_crystal_eV": {"r²SCAN": -2.72, "PBEsol": -2.82, "RPBE": -2.48}, "agreement": "The methods agree on the sign. In r²SCAN, PBEsol and RPBE that flux has a lower activation energy along the boundary. They span 0.34 eV, or 12% of the largest."}, "log10_rates": {"about": "The common logarithm of (kT/h) exp(−E/kT), per second, with that activation energy as E. The prefactor is assumed, and entropies and correlation are left out, so it may be off by a few powers of ten.", "at_100_C": {"easiest direction": {"r²SCAN": 2.8, "PBEsol": 2.5, "RPBE": 3.4, "spread": 0.9}, "perfect crystal": {"r²SCAN": -8.0, "PBEsol": -10.5, "RPBE": -7.2, "spread": 3.3}}, "at_400_C": {"easiest direction": {"r²SCAN": 7.5, "PBEsol": 7.4, "RPBE": 7.9, "spread": 0.5}, "perfect crystal": {"r²SCAN": 1.5, "PBEsol": 0.2, "RPBE": 2.0, "spread": 1.8}}}}, "structures": {"of": "C as an interstitial, at the boundary, relaxed in r²SCAN", "cell_A": [[7.69, 6.0794, 0.0], [-7.69, 6.0794, 0.0], [0.0, 0.0, 27.5599]], "boundary_at_z_A": 13.78, "symbols": "Ir Ir Ir Ir Ir Ir Ir Ir Ir Ir Ir Ir Ir Ir Ir Ir Ir Ir Ir Ir Ir Ir Ir Ir Ir Ir Ir Ir Ir Ir Ir Ir Ir Ir Ir Ir Ir Ir Ir Ir Ir Ir Ir Ir Ir Ir Ir Ir Ir Ir Ir Ir Ir Ir Ir Ir Ir Ir Ir Ir Ir Ir Ir Ir Ir Ir Ir Ir Ir Ir Ir Ir Ir Ir Ir Ir Ir Ir Ir Ir Ir Ir Ir Ir Ir Ir Ir Ir Ir Ir Ir Ir Ir Ir Ir Ir Ir Ir Ir Ir Ir Ir Ir Ir Ir Ir Ir Ir Ir Ir Ir Ir Ir Ir Ir Ir Ir Ir Ir Ir Ir Ir Ir Ir Ir Ir Ir Ir Ir Ir Ir Ir Ir Ir Ir Ir Ir Ir Ir Ir Ir Ir Ir Ir Ir Ir Ir Ir Ir Ir Ir Ir Ir Ir Ir Ir Ir Ir Ir Ir Ir Ir Ir Ir Ir Ir Ir Ir Ir Ir Ir Ir Ir Ir Ir Ir C", "lowest_form_A": [[-0.96, 8.61, 0.59], [-2.88, 6.67, 1.09], [-0.96, 10.94, 1.81], [-0.96, 7.9, 25.75], [-2.88, 9.71, 26.47], [-0.96, 11.64, 26.97], [2.88, 2.53, 0.59], [0.96, 0.59, 1.09], [2.88, 4.87, 1.81], [2.88, 1.83, 25.75], [0.96, 3.63, 26.47], [2.88, 5.57, 26.97], [2.88, 8.61, 0.59], [0.96, 6.67, 1.09], [2.88, 10.94, 1.81], [2.88, 7.9, 25.75], [0.96, 9.71, 26.47], [2.88, 11.64, 26.97], [6.73, 8.61, 0.59], [4.81, 6.67, 1.09], [6.73, 10.94, 1.81], [6.73, 7.9, 25.75], [4.81, 9.71, 26.47], [6.73, 11.64, 26.97], [-2.88, 9.1, 2.31], [-0.96, 7.3, 2.91], [-2.88, 11.53, 3.53], [-0.96, 9.71, 4.18], [-2.88, 7.9, 4.75], [-0.96, 12.14, 5.35], [-2.89, 10.33, 5.96], [-0.96, 8.49, 6.59], [-2.88, 6.69, 7.16], [-0.96, 10.93, 7.79], [-2.89, 9.11, 8.4], [-0.96, 7.28, 9.01], [-2.89, 11.54, 9.58], [-0.97, 9.73, 10.22], [-2.88, 7.89, 10.82], [-0.96, 6.08, 11.43], [-2.88, 10.31, 11.96], [-0.97, 8.5, 12.68], [-2.8, 6.56, 13.21], [-2.86, 9.65, 14.39], [-0.96, 11.57, 14.9], [-2.85, 7.32, 15.64], [-0.95, 9.15, 16.11], [-2.89, 10.94, 16.71], [-0.95, 6.71, 17.34], [-2.88, 8.53, 17.99], [-0.96, 10.34, 18.55], [-2.89, 6.09, 19.15], [-0.96, 7.9, 19.77], [-2.88, 9.75, 20.4], [-0.96, 11.54, 20.96], [-2.89, 7.3, 21.59], [-0.96, 9.12, 22.21], [-2.88, 10.95, 22.82], [-0.96, 6.68, 23.38], [-2.88, 8.49, 24.02], [-0.96, 10.34, 24.65], [-2.88, 12.14, 25.25], [0.96, 3.02, 2.31], [2.88, 1.22, 2.91], [0.96, 5.45, 3.53], [2.88, 3.63, 4.18], [0.96, 1.82, 4.75], [2.88, 6.07, 5.35], [0.96, 4.25, 5.96], [2.88, 2.41, 6.58], [0.96, 0.61, 7.16], [2.88, 4.85, 7.78], [0.96, 3.03, 8.4], [2.88, 1.22, 9.0], [0.97, 5.47, 9.58], [2.88, 3.66, 10.22], [0.95, 1.82, 10.82], [2.88, -0.05, 11.35], [0.95, 4.23, 11.96], [2.88, 2.59, 12.77], [0.87, 0.48, 13.21], [0.93, 3.58, 14.39], [2.88, 5.5, 14.88], [0.92, 1.24, 15.64], [2.88, 3.08, 16.1], [0.96, 4.86, 16.71], [2.88, 0.66, 17.34], [0.96, 2.45, 17.98], [2.88, 4.26, 18.55], [0.96, 0.01, 19.15], [2.88, 1.83, 19.77], [0.96, 3.67, 20.4], [2.88, 5.46, 20.97], [0.96, 1.22, 21.59], [2.88, 3.04, 22.21], [0.96, 4.87, 22.82], [2.88, 0.6, 23.38], [0.96, 2.41, 24.02], [2.88, 4.26, 24.65], [0.96, 6.06, 25.25], [0.96, 9.1, 2.31], [2.88, 7.3, 2.91], [0.96, 11.52, 3.54], [2.88, 9.71, 4.18], [0.96, 7.9, 4.75], [2.88, 12.14, 5.35], [0.96, 10.33, 5.97], [2.88, 8.49, 6.6], [0.96, 6.69, 7.17], [2.88, 10.92, 7.79], [0.96, 9.11, 8.41], [2.88, 7.28, 9.02], [0.96, 11.55, 9.59], [2.88, 9.7, 10.23], [0.96, 7.87, 10.86], [2.88, 6.08, 11.46], [0.93, 10.29, 11.96], [2.88, 8.5, 12.7], [0.95, 6.57, 13.19], [0.96, 9.63, 14.37], [2.88, 11.59, 14.92], [0.96, 7.3, 15.6], [2.88, 9.11, 16.12], [0.98, 10.94, 16.7], [2.88, 6.7, 17.34], [0.96, 8.52, 17.98], [2.88, 10.34, 18.55], [0.96, 6.09, 19.15], [2.88, 7.9, 19.77], [0.96, 9.74, 20.39], [2.88, 11.54, 20.96], [0.96, 7.3, 21.59], [2.88, 9.12, 22.21], [0.96, 10.95, 22.81], [2.88, 6.68, 23.38], [0.96, 8.49, 24.02], [2.88, 10.34, 24.65], [0.96, 12.14, 25.25], [4.81, 9.1, 2.31], [6.73, 7.3, 2.91], [4.8, 11.52, 3.54], [6.73, 9.71, 4.18], [4.81, 7.9, 4.75], [6.73, 12.14, 5.35], [4.8, 10.33, 5.97], [6.73, 8.49, 6.59], [4.81, 6.69, 7.17], [6.73, 10.93, 7.79], [4.8, 9.11, 8.41], [6.72, 7.28, 9.01], [4.8, 11.55, 9.59], [6.73, 9.73, 10.22], [4.8, 7.87, 10.86], [6.72, 6.08, 11.43], [4.83, 10.29, 11.96], [6.73, 8.5, 12.68], [4.81, 6.57, 13.19], [4.8, 9.63, 14.37], [6.73, 11.57, 14.9], [4.8, 7.3, 15.6], [6.71, 9.15, 16.11], [4.78, 10.94, 16.7], [6.71, 6.71, 17.34], [4.8, 8.52, 17.98], [6.72, 10.34, 18.55], [4.8, 6.09, 19.15], [6.73, 7.9, 19.77], [4.8, 9.74, 20.39], [6.72, 11.54, 20.96], [4.8, 7.3, 21.59], [6.73, 9.12, 22.21], [4.81, 10.95, 22.81], [6.73, 6.68, 23.38], [4.81, 8.49, 24.02], [6.73, 10.34, 24.65], [4.81, 12.14, 25.25], [2.88, 0.64, 13.28]], "top_of_the_easiest_route_A": [[-0.96, 8.61, 0.59], [-2.88, 6.67, 1.09], [-0.96, 10.94, 1.81], [-0.96, 7.9, 25.75], [-2.88, 9.71, 26.47], [-0.96, 11.64, 26.97], [2.88, 2.53, 0.59], [0.96, 0.59, 1.09], [2.88, 4.87, 1.81], [2.88, 1.83, 25.75], [0.96, 3.63, 26.47], [2.88, 5.57, 26.97], [2.88, 8.61, 0.59], [0.96, 6.67, 1.09], [2.88, 10.94, 1.81], [2.88, 7.9, 25.75], [0.96, 9.71, 26.47], [2.88, 11.64, 26.97], [6.73, 8.61, 0.59], [4.81, 6.67, 1.09], [6.73, 10.94, 1.81], [6.73, 7.9, 25.75], [4.81, 9.71, 26.47], [6.73, 11.64, 26.97], [-2.88, 9.11, 2.31], [-0.96, 7.31, 2.91], [-2.88, 11.54, 3.53], [-0.96, 9.74, 4.18], [-2.88, 7.92, 4.75], [-0.96, 12.18, 5.35], [-2.88, 10.37, 5.97], [-0.97, 8.53, 6.59], [-2.89, 6.73, 7.16], [-0.96, 10.98, 7.79], [-2.89, 9.16, 8.41], [-0.96, 7.34, 8.99], [-2.89, 11.61, 9.59], [-0.97, 9.8, 10.22], [-2.89, 7.94, 10.84], [-0.97, 6.18, 11.42], [-2.9, 10.38, 11.97], [-1.01, 8.61, 12.65], [-2.89, 6.62, 13.18], [-2.9, 9.59, 14.38], [-0.96, 11.5, 14.87], [-2.87, 7.23, 15.6], [-0.98, 9.09, 16.11], [-2.91, 10.88, 16.69], [-0.97, 6.66, 17.35], [-2.88, 8.47, 17.98], [-0.97, 10.29, 18.55], [-2.88, 6.03, 19.16], [-0.96, 7.85, 19.78], [-2.88, 9.7, 20.4], [-0.96, 11.5, 20.97], [-2.88, 7.26, 21.6], [-0.96, 9.09, 22.21], [-2.88, 10.92, 22.81], [-0.96, 6.66, 23.38], [-2.88, 8.47, 24.02], [-0.96, 10.33, 24.65], [-2.88, 12.13, 25.25], [0.96, 3.03, 2.31], [2.88, 1.23, 2.91], [0.96, 5.46, 3.53], [2.88, 3.65, 4.18], [0.96, 1.85, 4.75], [2.88, 6.1, 5.35], [0.96, 4.28, 5.97], [2.88, 2.45, 6.6], [0.96, 0.65, 7.16], [2.88, 4.89, 7.79], [0.96, 3.08, 8.41], [2.88, 1.25, 9.01], [0.96, 5.52, 9.59], [2.89, 3.72, 10.23], [0.96, 1.88, 10.86], [2.87, 0.06, 11.46], [0.96, 4.33, 11.95], [2.92, 2.45, 12.65], [0.96, 0.57, 13.21], [0.96, 3.25, 14.31], [2.85, 5.45, 14.86], [0.96, 1.08, 15.68], [2.89, 2.95, 16.15], [0.96, 4.79, 16.76], [2.9, 0.56, 17.35], [0.96, 2.38, 17.99], [2.88, 4.2, 18.55], [0.96, -0.05, 19.16], [2.89, 1.77, 19.77], [0.96, 3.62, 20.4], [2.88, 5.42, 20.97], [0.96, 1.19, 21.59], [2.88, 3.01, 22.21], [0.96, 4.84, 22.82], [2.88, 0.58, 23.38], [0.96, 2.39, 24.02], [2.88, 4.25, 24.65], [0.96, 6.05, 25.25], [0.96, 9.1, 2.31], [2.88, 7.31, 2.91], [0.96, 11.54, 3.53], [2.88, 9.73, 4.18], [0.96, 7.93, 4.74], [2.88, 12.18, 5.35], [0.96, 10.37, 5.96], [2.88, 8.53, 6.59], [0.96, 6.73, 7.15], [2.88, 10.98, 7.79], [0.96, 9.18, 8.39], [2.87, 7.34, 8.99], [0.96, 11.62, 9.59], [2.88, 9.8, 10.22], [0.96, 7.97, 10.8], [2.89, 6.17, 11.42], [0.96, 10.39, 11.97], [2.93, 8.61, 12.65], [0.96, 6.9, 13.17], [0.96, 9.55, 14.36], [2.87, 11.49, 14.87], [0.96, 7.27, 15.69], [2.9, 9.09, 16.11], [0.96, 10.84, 16.71], [2.89, 6.66, 17.36], [0.96, 8.48, 18.0], [2.89, 10.29, 18.55], [0.96, 6.03, 19.15], [2.88, 7.85, 19.78], [0.96, 9.7, 20.4], [2.88, 11.5, 20.97], [0.96, 7.26, 21.59], [2.88, 9.09, 22.21], [0.96, 10.92, 22.82], [2.88, 6.66, 23.38], [0.96, 8.47, 24.03], [2.88, 10.33, 24.65], [0.96, 12.13, 25.25], [4.81, 9.11, 2.31], [6.73, 7.31, 2.91], [4.8, 11.54, 3.53], [6.73, 9.73, 4.18], [4.8, 7.92, 4.75], [6.73, 12.18, 5.35], [4.8, 10.36, 5.97], [6.73, 8.53, 6.6], [4.8, 6.73, 7.16], [6.73, 10.98, 7.79], [4.8, 9.16, 8.41], [6.73, 7.33, 9.01], [4.81, 11.61, 9.59], [6.72, 9.8, 10.23], [4.8, 7.94, 10.84], [6.73, 6.14, 11.46], [4.81, 10.38, 11.97], [6.69, 8.53, 12.65], [4.81, 6.63, 13.18], [4.82, 9.59, 14.38], [6.76, 11.53, 14.86], [4.78, 7.23, 15.6], [6.72, 9.03, 16.15], [4.83, 10.88, 16.69], [6.71, 6.64, 17.35], [4.8, 8.47, 17.98], [6.72, 10.28, 18.55], [4.8, 6.03, 19.16], [6.72, 7.85, 19.77], [4.8, 9.7, 20.4], [6.73, 11.5, 20.97], [4.8, 7.27, 21.6], [6.73, 9.09, 22.21], [4.81, 10.92, 22.81], [6.73, 6.66, 23.38], [4.8, 8.47, 24.02], [6.73, 10.33, 24.65], [4.81, 12.13, 25.25], [0.96, 5.13, 13.92]]}, "run_times": ["search for forms and paths on the learned potential PET-MAD, 15 runs (108 to 177 atoms): 2 to 908 s each on 8 vCPUs (AMD EPYC, Intel Xeon).", "search for forms and paths on the learned potential PET-MAD (177 atoms): 5,913 s on 16 vCPUs (AMD EPYC).", "r²SCAN relaxations of forms, paths and saddles in the DFT code, 16 runs (176 to 177 atoms): 132 to 11,176 s each on 16 vCPUs (AMD EPYC, Intel Xeon).", "r²SCAN single point, with a search for lower electronic states, in the DFT code, 2 runs (176 to 177 atoms): 64 to 66 s each on one H100.", "PBEsol stresses of the perfect crystal, for its lattice, in the DFT code (1 atoms): 5 s on 16 vCPUs (AMD EPYC).", "PBEsol single point, with a search for lower electronic states, in the DFT code, 8 runs (108 to 177 atoms): 20 to 44 s each on one H100.", "RPBE stresses of the perfect crystal, for its lattice, in the DFT code (1 atoms): 5 s on 16 vCPUs (AMD EPYC).", "RPBE single point, with a search for lower electronic states, in the DFT code, 8 runs (108 to 177 atoms): 21 to 35 s each on one H100.", "r²SCAN single point, with a search for lower electronic states, in the DFT code, 8 runs (177 atoms): 1,096 to 1,796 s each on 32 vCPUs (AMD EPYC, Intel Xeon 6975P-C).", "r²SCAN single point, with a search for lower electronic states, in the DFT code, 2 runs (108 to 176 atoms): 49 to 62 s each on one H200.", "PBEsol single point, with a search for lower electronic states, in the DFT code, 2 runs (108 to 176 atoms): 110 to 1,586 s each on 16 vCPUs (AMD EPYC, AMD EPYC 9755).", "RPBE single point, with a search for lower electronic states, in the DFT code, 2 runs (108 to 176 atoms): 113 to 969 s each on 16 vCPUs (AMD EPYC, AMD EPYC 9755).", "r²SCAN relaxations of forms, paths and saddles in the DFT code, 4 runs (108 to 109 atoms): 224 to 365 s each on 8 vCPUs (AMD EPYC).", "r²SCAN single point, with a search for lower electronic states, in the DFT code, 4 runs (108 to 109 atoms): 472 to 705 s each on 16 vCPUs (AMD EPYC 9755, Intel Xeon 6975P-C)."]}